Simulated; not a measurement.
{"property": "energy of a planar fault in a random alloy", "host": "Au", "host_structure": "fcc", "alloy": "Au(1−x)Pd(x) at x = 0.25", "fault": "midpoint of the slip by 1/6[1 1 -2] on (1 1 1)", "series": ["The midpoint of the slip by 1/6[1 1 -2] on (1 1 1) in fcc Au(1−x)Pd(x)"], "definition": "The energy is the excess over the same cell before it slips, for each unit of area. The midpoint lies at or near the top of the slip's barrier. It's the mean over six planes, each slipped in turn, with no atoms changing places, and so with no segregation. The alloy is taken as random, in the host's structure, and needn't be stable so.", "method": "r²SCAN, with plane waves and PAW, in a leaning periodic cell of 72 atoms with no vacuum, and one fault in its 14 Å. The cell is a special quasirandom one of our own making, with as many guests in each plane, annealed so that their pairs, and the changes in those on slipping, are near a random alloy's. Its volume and atoms were relaxed. After each slip the atoms and the cell's height relaxed again, with each atomic plane's centre held sideways. The plane waves faded out smoothly about a cutoff of 420 eV, with Gaussian smearing of 0.2 eV, and energies are taken to zero width. It was relaxed on 3×3×2 k-points, and its energy is on 5×5×4. The DFT code's search for lower electronic states ran on each final structure, on the coarser mesh, and included magnetic ones. PBEsol and RPBE repeated every slip as single points on r²SCAN's structures, at 360 and 360 eV. The structures were scaled by 0.990 for PBEsol and 1.018 for RPBE, which brings the pure host to that functional's own volume. There is no spin–orbit coupling, and no vibration or temperature. r²SCAN took 3 such cells, from different seeds, and the energy is their mean. The other methods took the first alone, and add r²SCAN's change from that to the mean. The details below are the first's.", "known_errors": "The energy of slip hasn't been checked against measurements. Denser k-meshes moved three metallic alloys' energies by about 2 mJ/m² or less, which is up to a third of a small one. Six pure metals in this short cell were within 3 mJ/m² of their own records, which is 16% for Ag. Dilute cells from different seeds can be alike, and then understate the error. ", "fault_energy_mJ_per_m2": {"r2SCAN": 125, "PBEsol": 150, "RPBE": 108}, "agreement": "The methods agree on the sign. They span 42, or 33% of their mean size.", "by_cell_r2SCAN_mJ_per_m2": [125, 125, 125], "by_slip_mJ_per_m2": {"r2SCAN": [120, 113, 131, 127, 124, 137], "PBEsol": [146, 139, 156, 151, 149, 160], "RPBE": [104, 98.1, 113, 109, 108, 118]}, "standard_deviation_of_single_slips_r2SCAN_mJ_per_m2": 8.4, "at_the_fault_r2SCAN": {"on_the_coarser_mesh_mJ_per_m2": 122, "expansion_along_the_normal_ang": 0.09, "bonds_across_a_plane": {"Au–Au": {"count": 14.0, "mean_ang": 2.847}, "Au–Pd": {"count": 9.5, "mean_ang": 2.833}, "Pd–Pd": {"count": 1.5, "mean_ang": 2.804}}}, "before_the_slip_r2SCAN": {"a_ang": 4.069, "a_over_the_host's": 0.9866, "bonds_in_the_cell": {"Au–Au": {"count": 243.0, "mean_ang": 2.891}, "Au–Pd": {"count": 162.0, "mean_ang": 2.859}, "Pd–Pd": {"count": 27.0, "mean_ang": 2.867}}, "mean_bader_charges_e": {"Au": -0.02, "Pd": 0.07}, "cell_ang": [[8.632, -4.984, 0.0], [0.0, 9.967, 0.0], [0.0, 0.0, 14.096]], "atoms_ang": ["Au 1.451 0.828 1.179", "Au 2.880 3.359 1.217", "Au 4.310 0.784 1.185", "Au 5.735 3.353 1.190", "Au 7.176 0.820 1.166", "Au 0.034 8.315 1.148", "Au 1.465 5.840 1.160", "Pd 2.897 -1.691 1.168", "Pd 4.323 5.833 1.182", "Pd 5.728 -1.683 1.169", "Au 7.150 -4.097 1.183", "Au -0.024 3.335 1.161", "Au 2.855 1.697 3.567", "Pd 4.321 4.155 3.527", "Au 5.740 1.669 3.538", "Au 7.180 4.181 3.517", "Au 0.024 6.627 3.524", "Au 1.472 -0.847 3.525", "Au 2.932 6.597 3.490", "Au 4.324 -0.851 3.520", "Pd 5.753 -3.319 3.519", "Au 7.170 -0.846 3.520", "Au 0.003 1.690 3.543", "Pd 1.428 4.156 3.522", "Au 0.022 0.015 5.883", "Pd 1.425 2.491 5.891", "Pd 2.876 0.001 5.869", "Au 4.289 2.469 5.871", "Pd 5.759 0.001 5.871", "Au 7.195 2.473 5.871", "Au 0.015 4.954 5.881", "Au 1.479 7.478 5.905", "Au 2.860 4.957 5.841", "Au 4.318 -2.445 5.873", "Au 5.744 5.003 5.849", "Au 7.192 -2.489 5.888", "Au 1.425 0.823 8.209", "Au 2.846 3.346 8.217", "Au 4.299 0.800 8.184", "Au 5.755 3.343 8.211", "Au 7.206 0.806 8.222", "Au 0.023 8.293 8.222", "Pd 1.445 5.808 8.217", "Pd 2.877 -1.654 8.231", "Au 4.299 5.849 8.220", "Au 5.763 -1.662 8.233", "Pd 7.189 -4.148 8.219", "Au 0.006 3.309 8.278", "Au 2.842 1.669 10.566", "Au 4.302 4.157 10.575", "Au 5.763 1.631 10.570", "Au 7.197 4.188 10.547", "Au 0.023 6.603 10.556", "Au 1.434 -0.830 10.572", "Au 2.868 6.648 10.572", "Au 4.322 -0.853 10.578", "Au 5.806 -3.287 10.601", "Pd 7.211 -0.844 10.579", "Pd -0.001 1.676 10.570", "Pd 1.444 4.155 10.566", "Au -0.012 0.031 12.902", "Au 1.417 2.504 12.891", "Au 2.874 -0.072 12.945", "Au 4.310 2.472 12.934", "Au 5.766 -0.084 12.923", "Au 7.205 2.500 12.909", "Au 0.001 4.973 12.880", "Pd 1.436 7.477 12.908", "Au 2.877 5.027 12.927", "Pd 4.313 -2.502 12.947", "Au 5.735 5.038 12.942", "Pd 7.196 -2.488 12.923"]}, "run_times": ["r²SCAN relaxation of the perfect crystal, in the DFT code (1 atoms): 12 s on 8 vCPUs (AMD EPYC).", "r²SCAN relaxation and single point of the perfect alloy, in the DFT code, 3 runs (72 atoms): 665 to 796 s each on 16 vCPUs (AMD EPYC, Intel Xeon).", "r²SCAN relaxation and single point of the alloy, slipped on one plane, in the DFT code, 18 runs (72 atoms): 553 to 2,125 s each on 16 vCPUs (AMD EPYC, AMD EPYC 9755, Intel Xeon).", "PBEsol search for the perfect crystal's volume, in the DFT code (1 atoms): 5 s on 8 vCPUs (AMD EPYC).", "PBEsol single points on r²SCAN's structures, in the DFT code, 7 runs (72 atoms): 294 to 702 s each on 16 vCPUs (AMD EPYC 9755, Intel Xeon).", "RPBE search for the perfect crystal's volume, in the DFT code (1 atoms): 5 s on 8 vCPUs (AMD EPYC).", "RPBE single points on r²SCAN's structures, in the DFT code, 7 runs (72 atoms): 225 to 749 s each on 16 vCPUs (AMD EPYC, Intel Xeon, Intel Xeon 6975P-C)."]}